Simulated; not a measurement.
{"property": "local vibrational modes of a defect", "host": "quartz-type GeO₂", "formula": "GeO2", "defect": "Si on a site of Ge paired with Si on a site of Ge", "symbol": "Si_Ge–Si_Ge", "charge": "0", "space_group_of_the_host": "P3_121", "series": ["Local modes of Si on a site of Ge paired with another defect, in quartz-type GeO₂", "Local modes of Si_Ge–Si_Ge in quartz-type GeO₂, by charge", "Local modes of Si_Ge–Si_Ge(0) across hosts"], "method": "Every value is calculated by DFT, and not measured, in the plane-wave PAW program VASP 6.6.1, and is in the meta-GGA r²SCAN unless it's under another method's name. The cell has 72 sites, on the lattice of r²SCAN in our DFT code, with one mean-value k-point, a cutoff of 500 eV and the PAW files Ge_d, O_GW_new and Si. Each run began with a rough one in PBEsol. The form and spin that it starts from were the lowest at this charge in HSE06, in a search of many sites, shapes and spins in our DFT code, on an earlier build, in which this charge is stable for some Fermi levels. That leaves out states whose carrier spreads into the host's bands. Such a search misses a lower form in about 4% of cases. r²SCAN relaxed that start, and moved each light atom (Si#2 and Si#1) by ±0.02 Å along three axes. The other force constants began as the perfect supercell's in r²SCAN, with guessed springs for new bonds. Those that a local mode needs were then calculated, by further moves along it, until at least 95% of it lay along calculated moves. That analysis is by our own code. To compare methods, the screened hybrid HSE06 and the GGAs PBEsol and RPBE were each set to relax the defect in that cell, and to move it there along the highest of those modes, up to three (only the highest of a degenerate set), allowing for a small change in their shape. All keep that one lattice. Each method's own would change its values. There is no dispersion term, spin–orbit coupling, temperature or zero-point expansion of the lattice.", "lab_check": "For modes of heavier atoms, r²SCAN passed a check against 45 measured lines in semiconductors, with none in an oxide. It found no mode for one. Its harmonic values of the rest were 2.0% off on average and 9% at worst, and its changes between defects in one host were 8% off, with the right sign in 269 of the 270 that were over 3%. HSE06 was about 2% off, and PBEsol and RPBE 3 to 4% too low. Over both H and heavier atoms, 45 isotope shifts were 4.6% off. Most of the measured lines were read in abstracts, reviews and tables, and no mode in a gap of the host's bands was among them.", "known_error": "In 95 defects in oxides, nitrides and other crystals with wide gaps, a cell of about twice this size changed local modes by 0.5% on average and 2.6% at most, but for one that relaxed otherwise. A 2×2×2 k-mesh changed those of about 120 defects by 0.2% on average and 3% at most. Harder PAW files at 950 eV changed 115 defects' modes by 0.5% on average and 7% at most. Moving every atom changed three defects' by at most 0.2%. A mode near a band's edge can count as local in one cell and not in another, and one can be missed if it's weakly localised, above all in a gap, or if it lies mostly on a displaced neighbour. Under 1,000 cm⁻¹ HSE06's values, which come from its forces, are now and then rough. ", "definitions": "A local mode here lies outside the perfect crystal's phonon bands (over 1% above their top, or in a gap and 2.5% clear of them), and has at least 30% of its kinetic energy on the light atoms and their neighbours. The defect's other atoms may have modes of their own, which are given apart, and only where they were calculated and lie over 2% above the bands. The point group is that of the atoms within about 3 Å of the defect, to 0.05 Å. Modes that it makes degenerate are given as one, at their mean, since the cell's shape and its k-points can split them, and can lower the point group too. Wavenumbers are harmonic unless they're called anharmonic, and are for each element's commonest isotope. Whether a mode shows in infrared absorption or Raman scattering isn't calculated. A light atom's force constants and own wavenumbers are with every other atom held, along its three principal axes, and aren't lines of a spectrum. Its quartiles are those of the wavenumbers among which its kinetic energy along that axis is shared once all atoms move. Inside the host's bands these are rough, since they rest mostly on the perfect crystal's force constants, and are no sharp lines. A small v is a vacancy.", "notes": ["The perfect host's force constants were calculated with the PAW file Ge_d_GW in place of Ge_d."], "structure_in_r²SCAN": {"shape": "One Si lies on a 4-fold site of Ge, with 4 O at 1.62 to 1.63 Å. One Si lies on a 4-fold site of Ge, with 4 O at 1.62 to 1.63 Å. Those two atoms are 3.05 Å apart.", "point_group": "C1", "atoms_Å": {"Si#1": "0.000 0.000 0.000", "Si#2": "-2.420 -0.375 -1.815", "O#3": "-0.914 -0.533 -1.235", "O#4": "1.522 0.202 -0.526", "O#5": "-0.533 1.433 0.548", "O#6": "-2.964 -1.814 -2.344", "O#7": "-3.306 0.205 -0.579", "O#8": "-2.494 0.635 -3.091", "O#9": "-0.075 -1.043 1.251", "Ge#10": "2.497 -0.411 -1.837", "Ge#11": "-4.929 -0.010 0.003", "Ge#12": "-1.511 1.922 1.909", "Ge#13": "-1.527 1.947 -3.696", "Ge#14": "-3.956 -2.305 -3.699"}, "largest_force_left_eV/Å": 0.004}, "electrons_in_r²SCAN": {"net_spin_μB": 0, "least_gap_within_one_spin_at_the_k_point_eV": 4.68, "energies_of_other_net_spins_above_it_unrelaxed_eV": {"2 μB": 4.67}}, "top_of_the_host's_phonon_bands_in_r²SCAN": "985 cm⁻¹, from the force constants of a perfect cell of 126 sites. Those lack the long-range field of the longest longitudinal optical waves, which may lie higher, or in a gap. Without that field a gap among the optical bands can also close, and a mode in it then isn't listed.", "local_modes": [{"r²SCAN_wavenumber_cm⁻¹": 1090, "degeneracy": 1, "lies": "11% above the host's phonon bands", "shares_of_its_kinetic_energy": {"O#3": 0.74, "Si#2": 0.1, "Si#1": 0.07, "O#7": 0.03}, "moves_for_a_longest_of_1": {"Si#1": "-0.14 -0.07 -0.18", "Si#2": "-0.23 0.01 -0.15", "O#3": "0.80 0.11 0.58", "O#4": "-0.11 0.01 0.05", "O#5": "0.06 -0.07 -0.07", "O#6": "-0.05 -0.04 -0.05", "O#7": "-0.14 0.03 0.11", "O#8": "0.01 0.05 -0.04", "O#9": "-0.03 0.07 -0.07"}, "changes_of_bonds_with_those_moves": {"Si#2–O#3": 1.21, "Si#2–O#7": 0.15, "Si#1–O#3": -1.17}, "isotopes_in_r²SCAN": [{"change": "³⁰Si in place of ²⁸Si at Si#2 and Si#1", "wavenumber_cm⁻¹": 1084, "shift_cm⁻¹": -6.1}, {"change": "¹⁸O in place of ¹⁶O at O#3", "wavenumber_cm⁻¹": 1047, "shift_cm⁻¹": -43.3}], "by_method_cm⁻¹": {"r²SCAN": 1090, "HSE06": 1108, "PBEsol": 1063, "RPBE": 1043}, "methods'_range_as_%_of_their_mean": 6.0}, {"r²SCAN_wavenumber_cm⁻¹": 1045, "degeneracy": 1, "lies": "6% above the host's phonon bands", "shares_of_its_kinetic_energy": {"O#7": 0.19, "O#4": 0.17, "O#5": 0.15, "O#8": 0.11, "O#9": 0.11, "O#6": 0.1, "Si#1": 0.07, "Si#2": 0.06}, "moves_for_a_longest_of_1": {"Si#1": "-0.28 -0.18 -0.29", "Si#2": "0.41 -0.06 0.10", "O#3": "-0.02 0.06 0.04", "O#4": "0.82 -0.07 -0.49", "O#5": "-0.40 0.63 0.51", "O#6": "-0.36 -0.50 -0.39", "O#7": "-0.78 0.16 0.60", "O#8": "0.15 0.56 -0.52", "O#9": "0.19 -0.56 0.50", "Ge#10": "-0.05 0.02 0.06", "Ge#11": "0.08 0.01 -0.03", "Ge#12": "0.05 -0.02 -0.06", "Ge#13": "-0.04 -0.05 0.03", "Ge#14": "0.04 0.02 0.05"}, "changes_of_bonds_with_those_moves": {"Si#2–O#3": -0.43, "Si#2–O#6": 0.8, "Si#2–O#7": 1.11, "Si#2–O#8": 0.89, "Si#1–O#4": 1.11, "Si#1–O#5": 1.03, "Si#1–O#3": -0.49, "Si#1–O#9": 0.82}, "isotopes_in_r²SCAN": [{"change": "³⁰Si in place of ²⁸Si at Si#2 and Si#1", "wavenumber_cm⁻¹": 1041, "shift_cm⁻¹": -4.2}], "by_method_cm⁻¹": {"r²SCAN": 1045, "HSE06": 1066, "PBEsol": 1013, "RPBE": 995}, "methods'_range_as_%_of_their_mean": 6.9}, {"r²SCAN_wavenumber_cm⁻¹": 1032, "degeneracy": 1, "lies": "5% above the host's phonon bands, but so near them that the longest longitudinal optical waves, which the cell lacks, may reach it", "shares_of_its_kinetic_energy": {"O#7": 0.22, "O#4": 0.15, "Si#2": 0.13, "O#8": 0.12, "Si#1": 0.09, "O#5": 0.06, "O#6": 0.04}, "moves_for_a_longest_of_1": {"Si#1": "0.42 -0.08 -0.22", "Si#2": "0.21 -0.09 -0.55", "O#3": "-0.13 -0.04 -0.10", "O#4": "-0.70 0.04 0.43", "O#5": "-0.23 0.37 0.28", "O#6": "0.17 0.30 0.21", "O#7": "-0.75 0.19 0.63", "O#8": "-0.16 -0.54 0.48", "O#9": "0.04 -0.14 0.14"}, "changes_of_bonds_with_those_moves": {"Si#2–O#3": -0.15, "Si#2–O#6": -0.58, "Si#2–O#7": 1.51, "Si#2–O#8": -1.07, "Si#1–O#4": -1.25, "Si#1–O#5": 0.79, "Si#1–O#3": 0.2, "Si#1–O#9": 0.34}, "isotopes_in_r²SCAN": [{"change": "³⁰Si in place of ²⁸Si at Si#2 and Si#1", "wavenumber_cm⁻¹": 1024, "shift_cm⁻¹": -7.5}], "by_method_cm⁻¹": {"r²SCAN": 1032, "HSE06": 1055, "PBEsol": 1003, "RPBE": 982}, "methods'_range_as_%_of_their_mean": 7.2}, {"r²SCAN_wavenumber_cm⁻¹": 1028, "degeneracy": 1, "lies": "4% above the host's phonon bands, but so near them that the longest longitudinal optical waves, which the cell lacks, may reach it", "shares_of_its_kinetic_energy": {"O#4": 0.25, "Si#1": 0.15, "O#9": 0.13, "O#7": 0.09, "O#8": 0.08, "Si#2": 0.07, "O#6": 0.05, "O#5": 0.03}, "moves_for_a_longest_of_1": {"Si#1": "-0.38 -0.07 0.44", "Si#2": "0.07 -0.09 -0.38", "O#3": "-0.05 -0.04 -0.08", "O#4": "0.85 -0.05 -0.53", "O#5": "0.13 -0.26 -0.17", "O#6": "0.19 0.31 0.22", "O#7": "-0.46 0.10 0.37", "O#8": "-0.11 -0.40 0.36", "O#9": "-0.16 0.52 -0.47"}, "changes_of_bonds_with_those_moves": {"Si#2–O#6": -0.59, "Si#2–O#7": 0.93, "Si#2–O#8": -0.76, "Si#1–O#4": 1.47, "Si#1–O#5": -0.53, "Si#1–O#3": 0.19, "Si#1–O#9": -1.08}, "isotopes_in_r²SCAN": [{"change": "³⁰Si in place of ²⁸Si at Si#2 and Si#1", "wavenumber_cm⁻¹": 1021, "shift_cm⁻¹": -7.3}]}, {"r²SCAN_wavenumber_cm⁻¹": 1019, "degeneracy": 1, "lies": "3% above the host's phonon bands, but so near them that the longest longitudinal optical waves, which the cell lacks, may reach it", "shares_of_its_kinetic_energy": {"O#9": 0.23, "O#5": 0.17, "Si#1": 0.14, "O#8": 0.13, "Si#2": 0.06, "O#6": 0.05}, "moves_for_a_longest_of_1": {"Si#1": "-0.19 0.54 -0.12", "Si#2": "0.10 0.34 -0.16", "O#4": "0.15 -0.02 -0.09", "O#5": "0.38 -0.60 -0.47", "O#6": "-0.21 -0.33 -0.26", "O#7": "-0.09 0.01 0.05", "O#8": "-0.18 -0.56 0.48", "O#9": "0.24 -0.74 0.63"}, "changes_of_bonds_with_those_moves": {"Si#2–O#6": 0.73, "Si#2–O#7": 0.14, "Si#2–O#8": -1.04, "Si#1–O#4": 0.24, "Si#1–O#5": -1.31, "Si#1–O#9": 1.37}, "isotopes_in_r²SCAN": [{"change": "³⁰Si in place of ²⁸Si at Si#2 and Si#1", "wavenumber_cm⁻¹": 1013, "shift_cm⁻¹": -6.6}]}, {"r²SCAN_wavenumber_cm⁻¹": 1015, "degeneracy": 1, "lies": "3% above the host's phonon bands, but so near them that the longest longitudinal optical waves, which the cell lacks, may reach it", "shares_of_its_kinetic_energy": {"O#8": 0.2, "O#6": 0.18, "O#5": 0.14, "Si#2": 0.14, "O#7": 0.06, "Si#1": 0.06, "O#9": 0.05}, "moves_for_a_longest_of_1": {"Si#1": "0.02 -0.42 0.01", "Si#2": "0.01 0.63 0.01", "O#3": "0.08 0.01 0.10", "O#4": "0.18 -0.03 -0.12", "O#5": "-0.39 0.59 0.48", "O#6": "-0.43 -0.68 -0.52", "O#7": "0.43 -0.08 -0.36", "O#8": "-0.24 -0.73 0.63", "O#9": "-0.12 0.36 -0.31"}, "changes_of_bonds_with_those_moves": {"Si#2–O#3": 0.16, "Si#2–O#6": 1.47, "Si#2–O#7": -0.76, "Si#2–O#8": -1.32, "Si#1–O#4": 0.23, "Si#1–O#5": 1.19, "Si#1–O#3": -0.25, "Si#1–O#9": -0.73}, "isotopes_in_r²SCAN": [{"change": "³⁰Si in place of ²⁸Si at Si#2 and Si#1", "wavenumber_cm⁻¹": 1009, "shift_cm⁻¹": -6.4}]}, {"r²SCAN_wavenumber_cm⁻¹": 750, "degeneracy": 1, "lies": "in the gap between the host's phonon bands, from 613 to 855 cm⁻¹", "motion": "It's shared by Si#1 and Si#2.", "shares_of_its_kinetic_energy": {"Si#1": 0.32, "Si#2": 0.3, "O#3": 0.16, "O#8": 0.05, "O#4": 0.04, "O#5": 0.03, "O#6": 0.02, "O#9": 0.02}, "moves_for_a_longest_of_1": {"Si#1": "0.54 0.39 0.74", "Si#2": "-0.88 0.25 -0.33", "O#3": "0.47 -0.58 -0.57", "O#4": "-0.01 -0.25 -0.38", "O#5": "-0.29 0.09 0.25", "O#6": "-0.03 -0.30 -0.14", "O#7": "-0.17 -0.06 0.15", "O#8": "0.45 0.27 -0.04", "O#9": "0.11 -0.31 0.00", "Ge#10": "-0.03 0.03 0.06", "Ge#11": "0.07 0.01 -0.04", "Ge#12": "0.06 -0.04 -0.07", "Ge#13": "-0.08 -0.07 0.02", "Ge#14": "0.03 0.03 0.04"}, "changes_of_bonds_with_those_moves": {"Si#2–O#3": 1.24, "Si#2–O#6": 0.15, "Si#2–O#7": -0.13, "Si#2–O#8": -0.27, "Si#1–O#4": -0.24, "Si#1–O#5": -0.16, "Si#1–O#3": 1.36}, "direction_of_Si#1's_move": "42° from the c axis", "isotopes_in_r²SCAN": [{"change": "³⁰Si in place of ²⁸Si at Si#2 and Si#1", "wavenumber_cm⁻¹": 734, "shift_cm⁻¹": -15.8}, {"change": "¹⁸O in place of ¹⁶O at O#3", "wavenumber_cm⁻¹": 744, "shift_cm⁻¹": -6.4}]}, {"r²SCAN_wavenumber_cm⁻¹": 669, "degeneracy": 1, "lies": "in the gap between the host's phonon bands, from 613 to 855 cm⁻¹", "shares_of_its_kinetic_energy": {"Si#1": 0.31, "O#9": 0.21, "O#5": 0.1, "O#4": 0.08, "Si#2": 0.04, "Ge#10": 0.04, "O#7": 0.03, "O#3": 0.03}, "moves_for_a_longest_of_1": {"Si#1": "0.36 0.63 -0.57", "Si#2": "0.17 -0.01 -0.30", "O#3": "-0.20 -0.05 0.29", "O#4": "0.10 -0.42 -0.44", "O#5": "-0.30 -0.45 0.45", "O#6": "-0.04 -0.07 0.04", "O#7": "0.33 0.12 0.10", "O#8": "0.13 0.18 0.03", "O#9": "-0.88 0.45 0.14", "Ge#10": "-0.11 0.08 0.14", "Ge#11": "-0.10 -0.02 0.03", "Ge#12": "0.07 0.02 -0.09", "Ge#13": "-0.03 -0.05 0.04"}, "changes_of_bonds_with_those_moves": {"Si#2–O#3": -0.13, "Si#2–O#7": 0.26, "Si#2–O#8": -0.14, "Si#1–O#4": -0.42, "Si#1–O#5": -0.39, "Si#1–O#3": -0.11, "Si#1–O#9": 0.72}, "direction_of_Si#1's_move": "52° from the c axis", "isotopes_in_r²SCAN": [{"change": "³⁰Si in place of ²⁸Si at Si#2 and Si#1", "wavenumber_cm⁻¹": 661, "shift_cm⁻¹": -8.0}, {"change": "¹⁸O in place of ¹⁶O at O#9", "wavenumber_cm⁻¹": 660, "shift_cm⁻¹": -8.5}]}, {"r²SCAN_wavenumber_cm⁻¹": 665, "degeneracy": 1, "lies": "in the gap between the host's phonon bands, from 613 to 855 cm⁻¹", "shares_of_its_kinetic_energy": {"Si#2": 0.29, "O#7": 0.21, "O#6": 0.09, "Ge#11": 0.07, "Si#1": 0.07, "Ge#14": 0.05, "O#5": 0.05, "O#8": 0.04, "O#3": 0.03}, "moves_for_a_longest_of_1": {"Si#1": "0.20 -0.35 0.15", "Si#2": "0.06 -0.52 -0.74", "O#3": "-0.21 0.31 0.11", "O#4": "0.06 0.04 -0.12", "O#5": "0.12 0.16 -0.44", "O#6": "-0.42 0.03 -0.52", "O#7": "0.82 0.52 0.23", "O#8": "0.26 0.30 0.22", "O#9": "0.20 -0.18 0.03", "Ge#11": "-0.25 -0.06 0.07", "Ge#12": "-0.05 0.05 0.11", "Ge#13": "-0.06 -0.08 0.00", "Ge#14": "0.14 0.07 0.16"}, "changes_of_bonds_with_those_moves": {"Si#2–O#6": -0.39, "Si#2–O#7": 0.69, "Si#2–O#8": -0.25, "Si#1–O#5": 0.27, "Si#1–O#9": -0.2}, "direction_of_Si#2's_move": "35° from the c axis", "isotopes_in_r²SCAN": [{"change": "³⁰Si in place of ²⁸Si at Si#2 and Si#1", "wavenumber_cm⁻¹": 656, "shift_cm⁻¹": -8.2}, {"change": "¹⁸O in place of ¹⁶O at O#7", "wavenumber_cm⁻¹": 657, "shift_cm⁻¹": -7.8}]}, {"r²SCAN_wavenumber_cm⁻¹": 653, "degeneracy": 1, "lies": "in the gap between the host's phonon bands, from 613 to 855 cm⁻¹", "shares_of_its_kinetic_energy": {"Si#2": 0.31, "O#6": 0.25, "O#8": 0.14, "Ge#13": 0.08, "Ge#14": 0.07, "Si#1": 0.03}, "moves_for_a_longest_of_1": {"Si#1": "0.10 0.23 0.06", "Si#2": "-0.23 -0.71 0.41", "O#3": "0.15 0.03 -0.14", "O#4": "-0.05 -0.13 -0.09", "O#5": "-0.13 -0.11 0.20", "O#6": "-0.39 0.40 -0.83", "O#7": "-0.17 0.13 -0.07", "O#8": "-0.62 -0.43 -0.13", "O#9": "-0.10 0.06 -0.01", "Ge#11": "0.06 0.00 -0.04", "Ge#12": "0.03 -0.02 -0.06", "Ge#13": "0.16 0.18 -0.10", "Ge#14": "0.13 0.04 0.19"}, "changes_of_bonds_with_those_moves": {"Si#2–O#6": -0.53, "Si#2–O#8": 0.61, "Si#1–O#4": -0.14, "Si#1–O#5": -0.18, "Si#1–O#3": 0.19}, "direction_of_Si#2's_move": "61° from the c axis", "isotopes_in_r²SCAN": [{"change": "³⁰Si in place of ²⁸Si at Si#2 and Si#1", "wavenumber_cm⁻¹": 645, "shift_cm⁻¹": -7.6}]}, {"r²SCAN_wavenumber_cm⁻¹": 629, "degeneracy": 1, "lies": "in the gap between the host's phonon bands, from 613 to 855 cm⁻¹, but so near them that the longest longitudinal optical waves, which the cell lacks, may reach it", "shares_of_its_kinetic_energy": {"Si#1": 0.3, "O#5": 0.18, "O#4": 0.13, "Ge#12": 0.1, "Ge#10": 0.08, "Si#2": 0.04, "O#7": 0.03, "O#9": 0.02}, "moves_for_a_longest_of_1": {"Si#1": "0.78 -0.50 -0.30", "Si#2": "-0.15 0.11 0.28", "O#3": "-0.03 0.13 0.02", "O#4": "0.07 -0.33 -0.78", "O#5": "0.41 0.23 -0.88", "O#6": "0.09 -0.02 0.06", "O#7": "-0.36 -0.20 -0.08", "O#8": "-0.10 -0.13 -0.06", "O#9": "-0.29 0.01 0.17", "Ge#10": "-0.18 0.10 0.24", "Ge#11": "0.13 0.04 -0.04", "Ge#12": "-0.21 0.08 0.26", "Ge#13": "0.03 0.04 -0.05", "Ge#14": "-0.04 -0.02 -0.03"}, "changes_of_bonds_with_those_moves": {"Si#2–O#6": 0.11, "Si#2–O#7": -0.27, "Si#2–O#8": 0.12, "Si#1–O#4": -0.49, "Si#1–O#5": 0.57}, "direction_of_Si#1's_move": "72° from the c axis", "isotopes_in_r²SCAN": [{"change": "³⁰Si in place of ²⁸Si at Si#2 and Si#1", "no_value": "It then mixes with other modes, or no longer counts as local."}]}, {"r²SCAN_wavenumber_cm⁻¹": 417, "degeneracy": 1, "lies": "in the gap between the host's phonon bands, from 330 to 444 cm⁻¹", "shares_of_its_kinetic_energy": {"O#5": 0.23, "O#3": 0.19, "O#6": 0.11, "Si#2": 0.1, "O#4": 0.08, "Si#1": 0.06, "O#7": 0.03, "Ge#13": 0.02}, "moves_for_a_longest_of_1": {"Si#1": "-0.30 0.26 -0.02", "Si#2": "0.48 0.11 -0.09", "O#3": "0.53 -0.61 -0.44", "O#4": "-0.37 -0.40 -0.26", "O#5": "0.48 0.83 -0.28", "O#6": "-0.31 0.58 -0.20", "O#7": "-0.08 -0.08 -0.37", "O#8": "0.09 0.08 0.03", "O#9": "-0.16 -0.04 -0.13", "Ge#10": "0.04 0.03 0.02", "Ge#11": "-0.12 0.00 0.04", "Ge#12": "-0.05 -0.04 0.06", "Ge#13": "-0.07 -0.12 0.04", "Ge#14": "0.02 -0.03 0.05"}, "changes_of_bonds_with_those_moves": {"Si#2–O#6": -0.11, "Si#1–O#5": 0.16, "Si#1–O#3": 0.14}, "isotopes_in_r²SCAN": [{"change": "³⁰Si in place of ²⁸Si at Si#2 and Si#1", "wavenumber_cm⁻¹": 414, "shift_cm⁻¹": -2.4}]}, {"r²SCAN_wavenumber_cm⁻¹": 404, "degeneracy": 1, "lies": "in the gap between the host's phonon bands, from 330 to 444 cm⁻¹", "shares_of_its_kinetic_energy": {"O#3": 0.23, "O#8": 0.15, "O#7": 0.14, "O#4": 0.1, "O#6": 0.09, "Si#2": 0.09, "Si#1": 0.05, "O#9": 0.03}, "moves_for_a_longest_of_1": {"Si#1": "0.30 0.07 0.19", "Si#2": "0.11 0.23 -0.38", "O#3": "-0.35 -0.53 0.78", "O#4": "0.42 0.37 0.35", "O#5": "-0.16 0.04 -0.15", "O#6": "-0.46 0.42 -0.03", "O#7": "-0.10 -0.73 -0.20", "O#8": "-0.59 0.05 -0.56", "O#9": "-0.20 -0.27 -0.15", "Ge#10": "-0.01 -0.05 -0.05", "Ge#14": "0.06 0.00 0.07"}, "changes_of_bonds_with_those_moves": {"Si#1–O#3": 0.12}, "isotopes_in_r²SCAN": [{"change": "³⁰Si in place of ²⁸Si at Si#2 and Si#1", "wavenumber_cm⁻¹": 402, "shift_cm⁻¹": -1.9}]}, {"r²SCAN_wavenumber_cm⁻¹": 390, "degeneracy": 1, "lies": "in the gap between the host's phonon bands, from 330 to 444 cm⁻¹", "shares_of_its_kinetic_energy": {"O#9": 0.23, "O#3": 0.12, "O#4": 0.12, "Si#1": 0.11, "O#7": 0.09, "O#6": 0.08, "O#8": 0.05, "Si#2": 0.05, "O#5": 0.02}, "moves_for_a_longest_of_1": {"Si#1": "0.05 -0.09 0.52", "Si#2": "0.28 -0.18 -0.06", "O#3": "0.35 0.64 -0.10", "O#4": "-0.29 0.55 -0.38", "O#5": "-0.29 -0.02 -0.13", "O#6": "-0.38 -0.19 0.43", "O#7": "-0.30 -0.12 -0.55", "O#8": "-0.13 0.30 0.33", "O#9": "-0.79 -0.10 0.61", "Ge#10": "0.09 -0.04 -0.07", "Ge#12": "0.07 -0.04 -0.07", "Ge#14": "0.00 0.02 -0.06"}, "changes_of_bonds_with_those_moves": {"Si#1–O#9": 0.1}, "isotopes_in_r²SCAN": [{"change": "³⁰Si in place of ²⁸Si at Si#2 and Si#1", "wavenumber_cm⁻¹": 388, "shift_cm⁻¹": -2.2}]}, {"r²SCAN_wavenumber_cm⁻¹": 375, "degeneracy": 1, "lies": "in the gap between the host's phonon bands, from 330 to 444 cm⁻¹", "shares_of_its_kinetic_energy": {"O#5": 0.2, "O#9": 0.12, "O#3": 0.1, "O#6": 0.09, "Si#1": 0.09, "Si#2": 0.06, "O#8": 0.06, "O#4": 0.04, "Ge#11": 0.03, "Ge#12": 0.02, "Ge#13": 0.02}, "moves_for_a_longest_of_1": {"Si#1": "0.13 -0.48 0.00", "Si#2": "0.20 0.34 -0.04", "O#3": "0.45 -0.21 -0.47", "O#4": "-0.09 0.39 -0.24", "O#5": "0.25 -0.75 0.61", "O#6": "-0.03 0.59 -0.34", "O#7": "0.11 0.05 0.11", "O#8": "-0.02 -0.23 -0.47", "O#9": "0.05 0.39 0.66", "Ge#11": "-0.17 0.00 0.05", "Ge#12": "-0.01 0.15 -0.05", "Ge#13": "-0.07 -0.11 0.07", "Ge#14": "-0.01 -0.09 0.01"}, "changes_of_bonds_with_those_moves": {"Si#2–O#3": 0.13}, "isotopes_in_r²SCAN": [{"change": "³⁰Si in place of ²⁸Si at Si#2 and Si#1", "wavenumber_cm⁻¹": 373, "shift_cm⁻¹": -1.9}]}, {"r²SCAN_wavenumber_cm⁻¹": 367, "degeneracy": 1, "lies": "in the gap between the host's phonon bands, from 330 to 444 cm⁻¹", "shares_of_its_kinetic_energy": {"O#6": 0.15, "O#8": 0.14, "O#7": 0.12, "O#5": 0.1, "O#3": 0.09, "O#9": 0.08, "Si#2": 0.07, "Si#1": 0.04, "O#4": 0.04, "Ge#14": 0.03}, "moves_for_a_longest_of_1": {"Si#1": "0.11 -0.11 -0.36", "Si#2": "-0.02 -0.40 -0.32", "O#3": "0.22 -0.56 -0.46", "O#4": "0.32 -0.17 0.32", "O#5": "0.59 -0.23 0.51", "O#6": "-0.50 -0.56 0.67", "O#7": "-0.36 -0.06 -0.80", "O#8": "-0.58 0.60 0.45", "O#9": "0.59 0.42 0.05", "Ge#10": "-0.12 0.02 0.07", "Ge#11": "-0.01 0.00 0.05", "Ge#12": "-0.09 0.13 0.03", "Ge#13": "0.07 0.05 -0.10", "Ge#14": "0.07 0.18 0.01"}, "changes_of_bonds_with_those_moves": {"Si#2–O#3": 0.19, "Si#1–O#3": 0.16}, "isotopes_in_r²SCAN": [{"change": "³⁰Si in place of ²⁸Si at Si#2 and Si#1", "wavenumber_cm⁻¹": 365, "shift_cm⁻¹": -1.4}]}], "light_atoms_in_r²SCAN": [{"atom": "Si#2", "neighbours_Å": {"O#3": 1.621, "O#6": 1.627, "O#7": 1.627, "O#8": 1.629}, "principal_axes": [{"axis": "-0.61 -0.29 -0.74", "force_constant_eV/Å²": 49.3, "own_wavenumber_cm⁻¹": 692, "quartiles_cm⁻¹": [330, 660, 750]}, {"axis": "-0.73 -0.16 0.67", "force_constant_eV/Å²": 44.3, "own_wavenumber_cm⁻¹": 656, "quartiles_cm⁻¹": [400, 650, 750]}, {"axis": "0.31 -0.94 0.11", "force_constant_eV/Å²": 42.6, "own_wavenumber_cm⁻¹": 644, "quartiles_cm⁻¹": [230, 650, 750]}]}, {"atom": "Si#1", "neighbours_Å": {"O#4": 1.623, "O#5": 1.625, "O#3": 1.626, "O#9": 1.63}, "principal_axes": [{"axis": "-0.62 0.35 0.70", "force_constant_eV/Å²": 48.2, "own_wavenumber_cm⁻¹": 684, "quartiles_cm⁻¹": [370, 630, 900]}, {"axis": "0.76 0.03 0.65", "force_constant_eV/Å²": 45.0, "own_wavenumber_cm⁻¹": 662, "quartiles_cm⁻¹": [330, 630, 750]}, {"axis": "-0.21 -0.93 0.29", "force_constant_eV/Å²": 43.0, "own_wavenumber_cm⁻¹": 646, "quartiles_cm⁻¹": [250, 660, 670]}]}], "bonds_by_method_Å": {"mean from Si#2 to O#3, O#6, O#7 and O#8": {"r²SCAN": 1.626, "HSE06": 1.621, "PBEsol": 1.635, "RPBE": 1.642}, "mean from Si#1 to O#4, O#5, O#3 and O#9": {"r²SCAN": 1.626, "HSE06": 1.621, "PBEsol": 1.635, "RPBE": 1.641}}, "host_crystal": {"primitive_cell_Å": ["4.9873 0.0000 0.0000", "-2.4936 4.3191 0.0000", "0.0000 0.0000 5.6746"], "supercell_matrices": {"72 sites": [[-1, -2, -1], [1, 2, -1], [2, 0, 1]]}}, "run_times": ["r²SCAN relaxation, force constants and local modes, in VASP, in the small cell (72 atoms): 9,591 s on 16 vCPUs (AMD EPYC).", "HSE06 relaxation and displacements, in VASP, in the small cell (72 atoms): 3,368 s on 32 vCPUs (Intel Xeon).", "PBEsol relaxation and displacements, in VASP, in the small cell (72 atoms): 926 s on 16 vCPUs (AMD EPYC).", "RPBE relaxation and displacements, in VASP, in the small cell (72 atoms): 791 s on 16 vCPUs (AMD EPYC).", "r²SCAN single point at another spin, in VASP, in the small cell (72 atoms): 334 s on 16 vCPUs (AMD EPYC)."]}